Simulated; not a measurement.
{"series": "Adsorption of the hydrogen halides on α-cristobalite SiO₂(101) with 2.4 OSiMe₃ and 2.4 OH per nm², beyond DFT", "what_changes": "the halogen", "about": "These values are gathered from the members' own records, and the series may have further members that aren't given here. A pair of members is compared in the methods that have both. The methods disagree on it if two put it in opposite orders, each by more than any stated margin, and it's otherwise too close to tell if one is within that margin. Signs are counted likewise. A percentage is null where the mean size is within the margin. Agreement between methods doesn't show that they're right.", "quantities": [{"quantity": "adsorption energy, in eV", "methods_and_checks": ["Plane-wave PAW DFT, with one adsorbate in a periodic slab's cell. A learned potential proposed the poses, r²SCAN+rVV10 relaxed the best, and the other functionals took its lowest structure, which they relaxed again on metals and left as it was elsewhere, so another form may be lower in them. Each value is for the lowest structure found in which the adsorbate stays whole, counted from the clean slab and the free adsorbate, and is negative for binding. A member that reacted in every start, or in effect in its lowest structure, is missing. Reactions weren't searched for and no barrier was calculated, so a member with no remark on a lower product may be only metastable too. Members can also differ in their cell, as each one's coverage shows, and unlike surfaces in their slab's thickness and in how fully they're ended. The methods beyond DFT are single points on r²SCAN+rVV10's structures. The RPA takes the whole slab and PBEsol's orbitals, and rSE adds renormalised single excitations. A CCSD(T)-corrected value is RPA+rSE's on the slab, or failing that r²SCAN+rVV10's, plus CCSD(T)'s difference from it on a capped cluster."], "members": [{"member": "HF", "note": "0.6 per nm²; hydrogen-bonded, reaching below the outermost atoms; in r²SCAN+rVV10 its class is unchecked against measurements; in CCSD(T) its class is unchecked against measurements", "CCSD(T)-corrected": -0.56, "RPA+rSE": -0.61, "RPA": -0.49, "r²SCAN+rVV10": -0.68, "rev-vdW-DF2": -0.63, "RPBE-D3": -0.5, "HSE06-D3": -0.61, "ωB97M-V": -0.61}, {"member": "HCl", "note": "0.6 per nm²; hydrogen-bonded, reaching below the outermost atoms; in r²SCAN+rVV10 its class is unchecked against measurements; its own record has a doubt; in CCSD(T) its class is unchecked against measurements", "CCSD(T)-corrected": -0.39, "RPA+rSE": -0.41, "RPA": -0.3, "r²SCAN+rVV10": -0.49, "rev-vdW-DF2": -0.48, "RPBE-D3": -0.41, "HSE06-D3": -0.49, "ωB97M-V": -0.45}, {"member": "HBr", "note": "0.6 per nm²; hydrogen-bonded, reaching below the outermost atoms; in r²SCAN+rVV10 its class is unchecked against measurements; in CCSD(T) its class is unchecked against measurements", "CCSD(T)-corrected": -0.37, "RPA+rSE": -0.38, "RPA": -0.28, "r²SCAN+rVV10": -0.45, "rev-vdW-DF2": -0.4, "RPBE-D3": -0.37, "HSE06-D3": -0.49, "ωB97M-V": -0.42}], "agreement": {"margin": 0.05, "all methods": {"on_each_member's_sign": {"agree": 3, "disagree": 0}, "on_each_pair's_order": {"agree": 2, "disagree": 0, "too_close_to_tell": 1}}, "RPA+rSE against CCSD(T)-corrected": {"on_each_member's_sign": {"agree": 3, "disagree": 0}, "on_each_pair's_order": {"agree": 2, "disagree": 0, "too_close_to_tell": 1}, "mean_difference": -0.0267, "mean_absolute_difference_as_percent_of_the_mean_size": 6.1, "mean_absolute_difference_in_changes_between_members_as_percent_of_their_mean_size": 21.1}, "RPA against CCSD(T)-corrected": {"on_each_member's_sign": {"agree": 3, "disagree": 0}, "on_each_pair's_order": {"agree": 2, "disagree": 0, "too_close_to_tell": 1}, "mean_difference": 0.0833, "mean_absolute_difference_as_percent_of_the_mean_size": 18.9, "mean_absolute_difference_in_changes_between_members_as_percent_of_their_mean_size": 10.5}, "r²SCAN+rVV10 against CCSD(T)-corrected": {"on_each_member's_sign": {"agree": 3, "disagree": 0}, "on_each_pair's_order": {"agree": 2, "disagree": 0, "too_close_to_tell": 1}, "mean_difference": -0.1, "mean_absolute_difference_as_percent_of_the_mean_size": 22.7, "mean_absolute_difference_in_changes_between_members_as_percent_of_their_mean_size": 21.1}, "rev-vdW-DF2 against CCSD(T)-corrected": {"on_each_member's_sign": {"agree": 3, "disagree": 0}, "on_each_pair's_order": {"agree": 2, "disagree": 0, "too_close_to_tell": 1}, "mean_difference": -0.0633, "mean_absolute_difference_as_percent_of_the_mean_size": 14.4, "mean_absolute_difference_in_changes_between_members_as_percent_of_their_mean_size": 31.6}, "RPBE-D3 against CCSD(T)-corrected": {"on_each_member's_sign": {"agree": 3, "disagree": 0}, "on_each_pair's_order": {"agree": 2, "disagree": 0, "too_close_to_tell": 1}, "mean_difference": 0.0133, "mean_absolute_difference_as_percent_of_the_mean_size": 6.1, "mean_absolute_difference_in_changes_between_members_as_percent_of_their_mean_size": 42.1}, "HSE06-D3 against CCSD(T)-corrected": {"on_each_member's_sign": {"agree": 3, "disagree": 0}, "on_each_pair's_order": {"agree": 2, "disagree": 0, "too_close_to_tell": 1}, "mean_difference": -0.09, "mean_absolute_difference_as_percent_of_the_mean_size": 20.5, "mean_absolute_difference_in_changes_between_members_as_percent_of_their_mean_size": 36.8}, "ωB97M-V against CCSD(T)-corrected": {"on_each_member's_sign": {"agree": 3, "disagree": 0}, "on_each_pair's_order": {"agree": 2, "disagree": 0, "too_close_to_tell": 1}, "mean_difference": -0.0533, "mean_absolute_difference_as_percent_of_the_mean_size": 12.1, "mean_absolute_difference_in_changes_between_members_as_percent_of_their_mean_size": 5.3}}}]}